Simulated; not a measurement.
{"property": "nucleation of a metal on a surface: a small cluster", "metal": "W", "atoms": 2, "substrate": "Ru(0001), with a quarter layer of O in hcp hollows (2×2)", "series": ["W clusters on Ru(0001), with a quarter layer of O in hcp hollows (2×2), by the number of atoms", "Clusters of 2 atoms on Ru(0001), with a quarter layer of O in hcp hollows (2×2), by the metal", "Clusters of 2 W atoms, by the substrate"], "slab": "The slab was cut from the bulk crystal, with 4 atomic layers. The lowest 2 are held at the bulk's places. Its cell has 68 atoms.", "method": "Plane-wave PAW DFT, with a dipole correction, a 3×3 k-mesh and 0.15 eV of Gaussian smearing, from which the energies are extrapolated to none. r²SCAN+rVV10 (cutoff 570 eV) chose the structures. RPBE (510 eV) and PBEsol (510 eV) relaxed those again wherever they give a value, with no wider search. All are on r²SCAN+rVV10's lattice. In the DFT code each final energy had a search for lower electronic states with collinear spins, which doesn't try every magnetic order. There is no spin–orbit, zero-point or thermal term, and no vibrations were calculated. The free atom is in each method's lowest state, which needn't be the real atom's.", "search": "The learned potentials PET-MAD-S v1.6.0 and PET-OMat-S v1.0.0 (with D3) and a third one relaxed 430 random, grown and altered starts, and any that split or came within 4.3 Å of its periodic image was dropped. r²SCAN+rVV10 at 450 eV on a 2×2 k-mesh shifted off Γ began to relax 8 of their low structures, and went on with 1, of which 1 had the full settings. A potential also chose some of the relaxations' steps, but every structure here ends on DFT's own forces (at most 0.06 eV/Å, or 0.08 in the other relaxed methods).", "definitions": "On the learned potentials most of this metal's clusters break bonds of this surface, so flat and heaped ones aren't compared. The energies are of the lowest structure that was met by relaxing clusters onto the surface, and include any reaction, so the binding against free atoms is only a lower bound. A positive binding is a gain.", "known_errors": "This method missed our own marks against measurements. In r²SCAN+rVV10, dimers' binding on metals had a median error of 47% (0.09 eV; always guessing the measured median gives 34%), too strong in 6 of 14, with the right sign in 10 of 11 changes over 0.1 eV. Lone atoms' binding, nearly all on metals, had a median error of 26% (0.53 eV; always guessing the measured median gives 15%), too strong in 21 of 26, with the right sign in 48 of 62 changes over 0.1 eV. Whether the flat cluster of six is the lower gave the observed wetting in 50 of 59 pairs, and wrongly said 'wets' in 9 and 'does not wet' in 0, while guessing that metals alone are wetted gets 50. No nitride, silica or passivated face was among these. A search of twice the effort from another seed, on 5 random pairs of this sort, ended over 0.1 eV lower for 3 of 10 structures and as much higher for 1 (by at most 0.6 eV, or 4% of that one's binding against free atoms).", "doubts": ["Some of these results are doubtful; see the notes after them."], "energies_eV": {"binding per atom, against lone adatoms": {"r²SCAN+rVV10": 0.92, "RPBE": 0.52, "PBEsol": 0.87}, "energy per atom over the bulk metal": {"r²SCAN+rVV10": -0.18, "RPBE": -0.45, "PBEsol": -0.1}, "binding per atom, against free atoms": {"r²SCAN+rVV10": 8.53, "RPBE": 8.11, "PBEsol": 9.25}}, "agreement_on_the_sign": {"binding per atom, against lone adatoms": "all 3 methods agree"}, "structures_in_r²SCAN+rVV10": {"surface_cell_ang": [[10.79, 0.0], [-5.39, 9.34]], "lowest": {"shape": "a line", "distances_between_neighbours_ang": [3.1], "each_atom's_nearest_in_the_slab_ang": ["O 1.78, O 1.92", "O 1.78, O 1.92"], "heights_over_the_clean_slab's_highest_atom_but_H_ang": [0.78, 0.81], "slab_bonds_parted": {"O–Ru": 8}, "largest_move_of_a_slab_atom_but_H_ang": 3.41, "bader_charge_e": 3.25, "atoms'_Hirshfeld_moments_muB": [0.0, 0.0], "moment_of_the_cell_muB": 0.0, "work_function_eV": 5.11, "binding_within_the_cluster_lifted_off_and_frozen_eV": 1.46, "binding_of_that_frozen_cluster_to_the_slab_eV": 15.61, "distance_to_its_periodic_image_ang": 7.7, "atoms_from_its_middle_ang": ["W 1.54 -0.21 -0.02", "W -1.54 0.21 0.02"], "nearest_slab_atoms_ang": ["O -3.09 1.04 0.26", "O 3.08 -1.07 0.20", "O 0.02 0.03 1.13", "Ru 0.58 -1.24 -1.94", "Ru -0.70 1.28 -1.94", "Ru -2.05 -1.20 -1.93", "Ru 2.01 1.29 -1.92", "Ru 3.34 -1.16 -1.94", "Ru -3.45 1.17 -1.90"]}}, "lone_adatom": {"binding_against_the_free_atom_eV": {"r²SCAN+rVV10": 7.61, "RPBE": 7.59, "PBEsol": 8.37}, "in_r²SCAN+rVV10": {"each_atom's_nearest_in_the_slab_ang": ["O 1.72, O 1.81"], "heights_over_the_clean_slab's_highest_atom_but_H_ang": [0.85], "slab_bonds_parted": {"O–Ru": 5}, "largest_move_of_a_slab_atom_but_H_ang": 2.84, "bader_charge_e": 1.87, "atoms'_Hirshfeld_moments_muB": [0.0], "moment_of_the_cell_muB": 0.0, "work_function_eV": 6.02}}, "free_atom's_unpaired_electrons": {"r²SCAN+rVV10": 6.0, "RPBE": 6.0, "PBEsol": 6.0}, "bulk_metal_cohesive_energy_eV": {"r²SCAN+rVV10": 8.35, "RPBE": 7.66, "PBEsol": 9.14}, "clean_slab_in_r²SCAN+rVV10": {"work_function_eV": 5.3}, "notes_on_the_results": {"doubts": ["On the learned potentials, bonds of the slab parted under 97% of the clusters of four that were let down on it. Such structures are many, so a lower one may well have been missed, for the lone adatom too.", "The clean slab is magnetic in r²SCAN+rVV10, which may be an artefact, and the energies there include whatever of that magnetism the metal quenches."]}, "run_times": ["relaxations with a learned potential, and not DFT, 3 runs (69 to 70 atoms): 10 to 23 s each on one shared H100.", "search for a cluster's structures on the learned potential PET-MAD-S v1.6.0, 2 runs (69 to 70 atoms): 648 to 1,173 s each on 8 vCPUs (AMD EPYC).", "search for a cluster's structures on the learned potential PET-OMat-S v1.0.0, 2 runs (69 to 70 atoms): 242 to 535 s each on 8 vCPUs (AMD EPYC).", "r²SCAN+rVV10 points of a first look at a cluster, in the DFT code, 10 runs (69 to 70 atoms): 194 to 280 s each on 8 vCPUs (AMD EPYC).", "r²SCAN+rVV10 points of a first look at a cluster (first steps chosen on PET-MAD-S v1.6.0, corrected to them), in the DFT code, 3 runs (69 to 70 atoms): 264 to 443 s each on 8 vCPUs (AMD EPYC, Intel Xeon).", "r²SCAN+rVV10 points of a first look at a cluster (first steps chosen on PET-OMat-S v1.0.0, corrected to them), in the DFT code, 3 runs (69 to 70 atoms): 237 to 382 s each on 8 vCPUs (AMD EPYC, Intel Xeon).", "r²SCAN+rVV10 points that relax a cluster, with the search for lower states (first steps chosen on PET-OMat-S v1.0.0, corrected to them), in the DFT code (70 atoms): 1,088 s on 16 vCPUs (AMD EPYC).", "RPBE points that relax a cluster, with the search for lower states (first steps chosen on PET-OMat-S v1.0.0, corrected to them), in the DFT code (70 atoms): 326 s on 16 vCPUs (AMD EPYC).", "PBEsol points that relax a cluster, with the search for lower states (first steps chosen on PET-OMat-S v1.0.0, corrected to them), in the DFT code (70 atoms): 294 s on 16 vCPUs (AMD EPYC).", "r²SCAN+rVV10 single points of a cluster lifted off its slab, with the search for lower states, in the DFT code (2 atoms): 168 s on 8 vCPUs (Intel Xeon).", "r²SCAN+rVV10 relaxation of a clean slab (68 atoms): 922 s on 16 vCPUs (AMD EPYC).", "test of whether clusters break a slab's bonds, on the learned potential PET-MAD-S v1.6.0 (72 atoms): 370 s on 4 vCPUs (AMD EPYC).", "test of whether clusters break a slab's bonds, on the learned potential PET-OMat-S v1.0.0 (72 atoms): 242 s on 4 vCPUs (AMD EPYC).", "drawing of a cluster's random starts, 5 runs (69 to 71 atoms): 2 to 3 s each on 4 vCPUs (AMD EPYC).", "r²SCAN+rVV10 points that relax a cluster, with the search for lower states (first steps chosen on PET-MAD-S v1.6.0, corrected to them), in the DFT code (69 atoms): 4,816 s on 16 vCPUs (Intel Xeon).", "RPBE relaxation of a clean slab, 2 runs (68 atoms): 31 to 399 s each on 16 vCPUs (AMD EPYC).", "RPBE points that relax a cluster, with the search for lower states (first steps chosen on PET-MAD-S v1.6.0, corrected to them), in the DFT code (69 atoms): 1,145 s on 16 vCPUs (Intel Xeon).", "PBEsol relaxation of a clean slab, 2 runs (68 atoms): 29 to 449 s each on 16 vCPUs (AMD EPYC).", "PBEsol points that relax a cluster, with the search for lower states (first steps chosen on PET-MAD-S v1.6.0, corrected to them), in the DFT code (69 atoms): 1,093 s on 16 vCPUs (Intel Xeon).", "r²SCAN+rVV10 single point of a clean slab, with the search for lower states, in the DFT code (68 atoms): 1,071 s on 16 vCPUs (AMD EPYC).", "r²SCAN+rVV10 states of a free atom in the DFT code (1 atoms): 43 s on 8 vCPUs (AMD EPYC).", "r²SCAN+rVV10 relaxation of a bulk metal in the DFT code (1 atoms): 11 s on 8 vCPUs (AMD EPYC).", "RPBE single point of a clean slab, with the search for lower states, in the DFT code (68 atoms): 249 s on 16 vCPUs (AMD EPYC).", "RPBE states of a free atom in the DFT code (1 atoms): 16 s on 8 vCPUs (AMD EPYC).", "RPBE relaxation of a bulk metal in the DFT code (1 atoms): 8 s on 8 vCPUs (AMD EPYC).", "PBEsol single point of a clean slab, with the search for lower states, in the DFT code (68 atoms): 247 s on 16 vCPUs (AMD EPYC).", "PBEsol states of a free atom in the DFT code (1 atoms): 14 s on 8 vCPUs (AMD EPYC).", "PBEsol relaxation of a bulk metal in the DFT code (1 atoms): 8 s on 8 vCPUs (AMD EPYC)."]}